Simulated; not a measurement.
{"formula": "La3Ni2Rh2Ge4", "space_group": "Immm", "property": "orbital make-up of the electronic states", "method": {"name": "r²SCAN, with Löwdin's projections of the states", "program": "our DFT code", "known_error": "In our tests on 61 crystals, our DFT code and VASP agreed within 0.05 eV on a centre and 1 point on a share nine times in ten, but another choice of orbitals often changes a share by 10 to 60% of itself, and typically moves a centre by 0.1 eV, or by 0.3 for an early metal's d and 0.7 for a metal's p."}, "notes": ["Our DFT code projects the states on free atoms' orbitals, made orthogonal by Löwdin's method, and our own script averages over energy, so counts and shares are approximate.", "A shell's centre is the mean energy of the middle 80% of its filled states, over all its element's atoms, and its marks are the means around their 10% and 90% points. Its count includes its share of the bonds, so a formally empty shell has one too.", "Energies are from the Fermi level, and states are counted down to −12 eV, or −17 for La 5d, Ge 4s and Ge 4p. A shell may have gaps between its marks, so its centre is a mean and needn't be a level. Weight in a distant band can pull a mark far out, and the centre too.", "Densities of states are of both spins, and are converged to about 5%, except beside narrow peaks and in dips. Those at the Fermi level are averaged over about 0.1 eV, so beside a steep edge they take in its tail.", "The rest of the states lies in shells that aren't named, such as most elements' outer s, or in no orbital, as between the atoms. Most metals' empty p shells aren't projected on, so their neighbours' counts and shares take in part of that weight.", "The d shell of La is wide enough to take in part of the neighbours' states, so its weight in the filled states and at the Fermi level can be too high.", "The f shell of La is empty in the free atom, so its count is mixed in from other states, and its weight in the filled states and at the Fermi level depends much on the projection."], "values": {"filled_shells": {"La 5d": {"electrons_per_atom": 2.1, "centre_eV": -2.47, "lower_mark_eV": -7.6, "upper_mark_eV": -0.3}, "La 4f": {"electrons_per_atom": 0.2, "centre_eV": -1.65, "lower_mark_eV": -4.7, "upper_mark_eV": -0.2}, "Rh 4d": {"electrons_per_atom": 8.3, "centre_eV": -2.89, "lower_mark_eV": -4.7, "upper_mark_eV": -1.4}, "Ni 3d": {"electrons_per_atom": 8.9, "centre_eV": -1.71, "lower_mark_eV": -2.7, "upper_mark_eV": -0.8}, "Ge 4s": {"electrons_per_atom": 1.4, "centre_eV": -8.84, "lower_mark_eV": -9.8, "upper_mark_eV": -5.0}, "Ge 4p": {"electrons_per_atom": 2.9, "centre_eV": -2.85, "lower_mark_eV": -5.4, "upper_mark_eV": -0.5}}, "states_at_the_fermi_level_per_eV_per_atom": 0.55, "mean_states_per_eV_per_atom_in_ranges_from_the_fermi_level": {"−1.5 to 0 eV": 0.82, "−0.3 to 0 eV": 0.66, "0 to 0.3 eV": 0.5, "0 to 1.5 eV": 0.56}, "shares_at_the_fermi_level_percent": {"La 5d": 36, "Ge 4p": 24, "Ni 3d": 17, "Rh 4d": 11, "La 4f": 3, "Ge 4s": 1, "the rest": 8}, "states_at_the_fermi_level_per_eV_per_atom_of_its_element": {"La 5d": 0.72, "La 4f": 0.066, "Rh 4d": 0.33, "Ni 3d": 0.51, "Ge 4s": 0.013, "Ge 4p": 0.37}}, "structure": {"cell": {"a": 4.232, "b": 4.215, "c": 24.514}, "sites": [["La", "2a", 0, 0, 0], ["La", "4j", 0.5, 0, 0.3539], ["Rh", "4i", 0, 0, 0.2491], ["Ni", "4j", 0.5, 0, 0.0982], ["Ge", "4i", 0, 0, 0.4473], ["Ge", "4j", 0.5, 0, 0.1958]], "relaxed_in": "r²SCAN", "starting_structure": "a guess, made by putting other elements into a known structure and scaling its cell"}, "ground_state": {"method": "r²SCAN", "program": "our DFT code", "energy_above_hull_meV_per_atom": 0, "magnetic_order": "none"}, "notes_on_the_results": {"notes": ["Within 1.5 eV of the Fermi level the density of states, per eV and atom and averaged over about 0.1 eV, is highest (1.87) at the lower end of that range. Within 1.5 eV of the Fermi level it is lowest (0.36) at +1.20 eV."]}, "run_times": {"this_property": ["Our DFT code, r²SCAN single point with density of states (11 atoms, 9×9×9 k-mesh, 16×16×16 k-mesh for the density of states): 3.1 min on 16 vCPUs (Intel Xeon)."]}}